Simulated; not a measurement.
{"property": "migration barrier, by several methods", "host": "AlAs", "host_structure": "zinc-blende", "defect": "interstitial Cl", "charge": 1, "unpaired_electrons": 0, "definition": "The highest point of the lowest path that was found on which the guest can travel without end in at least one direction, counted from the defect's lowest form (a form is a relaxed local minimum), at a fixed charge and spin. As for diffusion in equilibrium, the path needn't pass through that form, though a guest that starts there has to get out of it first. The guest may take a host atom's site while that atom stays beside it (within 3.3 Å for the lowest form, unless the path has a lower one, and about 4.7 Å on the way, or 0.3 Å more in the larger cell). It leaves out the energy to form the defect, and any trapping at others. That path is r²SCAN's, for travel in all three dimensions. A rough first look in r²SCAN tried the charges +1 and −1. This one was taken as the lowest of those over part of the gap. It needn't be the stable one at a given Fermi level.", "in_every_method": "The structures are r²SCAN's, in fixed supercells on the host's r²SCAN lattice, and the other methods' values are at those. A method shares the doubts of those that it builds on. There is no zero-point, thermal or spin–orbit term, and the two functionals have no added dispersion term. The values are for supercells with no spin polarisation, and a state with opposite moments on two parts of the defect can be lower. A charged cell has a uniform background, and no correction, which would nearly cancel in a barrier.", "check_against_measurements": "The measured barriers were of guests and vacancies, mostly in silicon, all under 2.1 eV, and none of a halogen. RPA+ and CCSD(T) came no nearer than r²SCAN. The search can miss a lower form or path, which no later method would mend, and a measured barrier can include trapping or be along a harder direction.", "methods": [{"method": "r²SCAN", "program": "dft", "how": "Plane-wave PAW DFT, on the host's r²SCAN lattice, with the supercell fixed and all atoms free. Forms were relaxed from many starts and joined by climbing-image elastic bands, in r²SCAN at 420 eV, in 64 sites with 2×2×2 k-points. The search then went on from its low forms and hops in 216 sites with one mean-value k-point. In all it took 63 relaxations and 46 bands in r²SCAN. r²SCAN's barrier is from single points on the deciding structures, at 520 eV with 2×2×2 k-points. Those runs were made earlier, and aren't among the times below.", "known_error": "It missed 20 measured barriers in covalent semiconductors by 0.11 eV on average (at worst 0.75 too low).", "barrier_eV": 1.29}, {"method": "HSE06", "program": "dft", "how": "r²SCAN's value, plus the change from r²SCAN to HSE06 in self-consistent single points, in 64 sites at 520 eV with 2×2×2 k-points.", "known_error": "It missed 20 measured barriers in covalent semiconductors by 0.14 eV on average (at worst 0.76 too low).", "barrier_eV": 1.29}, {"method": "RPA+ on r²SCAN's orbitals", "program": "dft", "how": "r²SCAN's value, plus the change from r²SCAN to exact exchange with random-phase correlation and a local short-range correction, evaluated once on r²SCAN's orbitals. That is for the whole cell of 64 sites at 500 eV, without the cores' correlation, at the one k-point (½, ½, 0).", "known_error": "It missed 19 measured barriers in covalent semiconductors by 0.11 eV on average (at worst 0.78 too low). Another k-point moved its change by up to 0.24 eV in a test with a small gap, and by 0.03 or less in four others.", "barrier_eV": 1.21, "each_run_with_its_scf": ["19.7 minutes on 32 vCPUs, with 19 GiB", "14.9 minutes on 32 vCPUs, with 19 GiB"]}, {"method": "RPA+ on HSE06's orbitals", "program": "dft", "how": "HSE06's value, plus the change from HSE06 to exact exchange with random-phase correlation and a local short-range correction, evaluated once on HSE06's orbitals. That is for the whole cell of 64 sites at 500 eV, without the cores' correlation, at the one k-point (½, ½, 0).", "known_error": "It missed 20 measured barriers in covalent semiconductors by 0.11 eV on average (at worst 0.77 too low). Other k-points moved its change by up to 0.05 eV in five hops in Si and Ge.", "barrier_eV": 1.23, "each_run_with_its_scf": ["19.4 minutes on 32 vCPUs, with 25 GiB", "19.8 minutes on 32 vCPUs, with 25 GiB"]}, {"method": "CCSD(T) embedded in RPA+", "program": "dft", "how": "The value in RPA+ on HSE06's orbitals, plus the change when coupled cluster with singles, doubles and perturbative triples replaces it for 42 electrons on and around 1 Cl, 2 As and 4 Al, in the same cell and at the same k-point. It keeps about 8 to 11 virtual natural orbitals for each occupied one, with an MP2 correction for more. The rest of the crystal stays in RPA+.", "known_error": "It missed 20 measured barriers in covalent semiconductors by 0.11 eV on average (at worst 0.73 too low). A larger region or more virtual orbitals moved it by up to 0.03 eV in five simple closed-shell hops.", "barrier_eV": 1.23, "each_run_with_its_scf_and_rpa": ["38.2 minutes on 32 vCPUs, with 39 GiB", "41.9 minutes on 32 vCPUs, with 39 GiB"]}], "warnings_in_those_runs": {"correlation_precision": "With these settings, the correlated method runs partly below double precision."}, "structures": {"about": "r²SCAN's places in the smaller cell, in Å, of the atoms near the change, at the minimum and then at the saddle, where like atoms are paired by nearness. The saddle needn't lie beside the minimum, so the arrows needn't show a single hop, and an atom's periodic image may be nearer to the guest than the place that is shown. A star marks CCSD(T)'s region.", "unit_cell_ang": [[5.678, 0.0, 0.0], [0.0, 5.678, 0.0], [0.0, 0.0, 5.678]], "supercell_ang": [[0.0, -11.356, 0.0], [-11.356, 0.0, 0.0], [0.0, 0.0, -11.356]], "atoms": ["Cl* 0.00 0.00 0.00 → -1.02 0.07 0.47", "As* -1.58 -0.35 -1.59 → -1.03 0.07 -1.77", "Al* 0.82 1.87 0.82 → 0.65 1.75 0.68", "Al* -2.66 -1.52 0.35 → -2.70 -1.60 0.67", "Al* -2.55 1.65 -2.56 → -2.61 1.66 -2.61", "Al* 0.35 -1.52 -2.66 → 0.56 -1.51 -2.60", "As* 2.05 0.11 2.05 → 1.92 0.07 1.90", "As -3.86 0.02 -3.86 → -3.91 0.08 -3.94", "As -1.03 -2.72 1.78 → -1.02 -2.87 1.89", "As -1.03 2.97 1.87 → -1.03 3.01 1.90", "As -3.85 0.07 1.78 → -3.96 0.07 1.89"]}, "run_times": ["r²SCAN single point, in the DFT code, 2 runs (65 atoms): 19 to 25 s each on 16 vCPUs (AMD EPYC).", "HSE06 single point, in the DFT code, 2 runs (65 atoms): 105 to 147 s each on 16 vCPUs (AMD EPYC).", "RPA+ single point on r²SCAN's orbitals, in the DFT code, 2 runs (65 atoms): 895 to 1,182 s each on 32 vCPUs (AMD EPYC).", "RPA+ single point on HSE06's orbitals, in the DFT code, 2 runs (65 atoms): 1,164 to 1,192 s each on 32 vCPUs (AMD EPYC).", "CCSD(T) within RPA+ single point on HSE06's orbitals, in the DFT code, 2 runs (65 atoms): 2,292 to 2,517 s each on 32 vCPUs (AMD EPYC)."]}